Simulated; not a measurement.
{"material": "F-43m ZnTe(110) on P2₁/c Ba₂TiO₄(10-1)", "family": "junctions of semiconductors and insulators", "design": {"substrate": "Ba2TiO4", "film": "ZnTe", "fit": 1}, "method": "One abrupt interface between two stoichiometric slabs in vacuum, at 0 K, with the film strained to the substrate. Indices are on the axes of each space group's standard setting. Each crystal was relaxed beforehand in r²SCAN+rVV10 in VASP. The learned potential PET-MAD ranked its faces and endings, and with D3 chose the arrangement, and but for magnetic metals and some other magnets set the film's thinning and inner displacements and each slab's far face, which DFT holds as they are. r²SCAN+rVV10 in our DFT code (PAW, 480 eV, dipole correction) relaxed up to 6 Å on each side of the interface, and the same atoms of each slab alone, for up to three pairs of endings. The values are those of the pair with the highest work of separation less the cost of its two cuts, which is the potential's less what the bare slabs gain in DFT. Band edges are those of the unstrained bulk crystals in HSE06, plus any spin–orbit shift from r²SCAN in VASP, lined up by the atoms' potentials in each slab's middle, and followed to the interface along any field there.", "check_against_measurements": {"summary": "The valence offsets were compared with published measurements on 103 pairs, whatever face was measured, and the conduction offsets on 40, many of them derived from measured gaps. They were 0.91 and 0.93 eV off (root mean square). Half of the valence offsets were within 0.38 eV, but 19 missed by over 1 eV, and the worst by 3.9 eV. Sorted afterwards, those with a face that is said to be made neutral by a partly filled plane, or with a warning of a field, did no better than predicting no change, and those with a gap of over 6 eV were about 1.2 eV off. The work and the dipole are unchecked. About a fifth of the library was added after this comparison: most of its magnets, ordered alloys and semimetals, every crystal of over 24 atoms, and those with Pr, Nd or a noble gas.", "properties": {"valence offset": {"bar": "missed, with a mean error in a change of 0.92 eV, against a bar of 0.35 and 1.76 for predicting no change", "least_change_taken_as_resolved": "0.95 eV"}, "conduction offset": {"bar": "missed, with a mean error in a change of 0.70 eV, against a bar of 0.35 and 1.42 for predicting no change", "least_change_taken_as_resolved": "0.95 eV"}}}, "known_limit": "Our DFT code often warns that a k-mesh, which is shifted off Γ, lacks the crystal's symmetry. For 107 bulk crystals with that warning, the HSE06 gaps were within 0.1 eV of VASP's. Its effect on the slabs is untested.", "warnings": ["Only those faces of Ba₂TiO₄ that have small cells were tried, so it may have one of lower energy.", "Nothing tests how far the two crystals would react in time, or whether this interface could be grown. Other faces, endings or oxygen contents can give very different values."], "caution": "Some of these results are doubtful; see the notes after them.", "substrate": {"formula": "Ba2TiO4", "space_group": "P2_1/c", "lattice_lengths_A": [6.095, 7.654, 11.82], "face": "(10-1)", "cells_in_the_ending": 1, "outer_planes_before_relaxing": "O₂, O₂ at 1.2 Å, Ba₄Ti₂ at 1.5 Å, O₂ at 1.8 Å (the cut goes through a plane of O₄, and leaves it partly filled, with O₂)", "on_the_relaxed_bare_face": "each element's outermost atom lies at a depth of 0.0 Å for O, 0.5 Å for Ba and 1.2 Å for Ti", "hse06_gap_eV": 5.76, "r2scan_rvv10_gap_without_spin_orbit_coupling_eV": 4.77, "spin_orbit_coupling_included": true, "bare_ionisation_energy_eV": 6.06, "bare_electron_affinity_eV": 0.3}, "film": {"formula": "ZnTe", "space_group": "F-43m", "lattice_lengths_A": [6.085, 6.085, 6.085], "face": "(110)", "cells_in_the_ending": 1, "outer_planes_before_relaxing": "ZnTe, ZnTe at 2.2 Å", "on_the_relaxed_bare_face": "each element's outermost atom lies at a depth of 0.0 Å for Te and 0.7 Å for Zn", "note": "The lattice lengths are the unstrained crystal's, and the bare levels the strained film's.", "hse06_gap_eV": 2.03, "r2scan_rvv10_gap_without_spin_orbit_coupling_eV": 1.83, "spin_orbit_coupling_included": true, "bare_ionisation_energy_eV": 5.37, "bare_electron_affinity_eV": 3.34}, "fit": "3 cells of ZnTe(110) on 1 of Ba₂TiO₄(10-1), with [1-1-2] along [010], in 80.3 Å² and 138 atoms; the film is strained by +2.7% and −0.4% in the plane and −0.8% along its normal", "values": {"valence_offset_eV": 2.51, "conduction_offset_eV": -1.22, "work_of_separation_J_per_m2": 0.79, "shortest_distance_across_A": 1.91, "interface_dipole_eV": 1.82, "alignment": "straddling (type I), with the lower conduction edge in ZnTe and the higher valence edge in ZnTe"}, "standard_errors": {}, "definitions": {"valence_offset_eV": "The film's valence edge less the substrate's.", "conduction_offset_eV": "The film's conduction edge less the substrate's.", "work_of_separation_J_per_m2": "The energy to part the interface into two relaxed slabs, with the film still strained.", "shortest_distance_across_A": "The shortest distance between an atom of the substrate and one of the film.", "interface_dipole_eV": "How far joining raises the film's levels against the substrate's, from where a common vacuum level puts them."}, "search": ["the learned potential PET-MAD, with D3's dispersion, relaxed 32 placings, and has a work of separation of 0.81 J/m² for this one", "Ba₂TiO₄ ends, before relaxing and in one cell of its face, in O₂, O₂ at 1.2 Å, Ba₄Ti₂ at 1.5 Å, O₂ at 1.8 Å (the cut goes through a plane of O₄, and leaves it partly filled, with O₂)", "ZnTe ends, before relaxing and in one cell of its face, in ZnTe, ZnTe at 2.2 Å"], "other_endings": [], "bonding": "shortest distance across 1.91 Å (Zn–O, the film's atom first); contacts within 1.17 times their covalent radii and 0.7 Å of both atoms' shortest: Zn–O 2.5 per nm² at 1.91–1.94 Å, Te–Ba 6.2 per nm² at 3.53–4.06 Å", "structure": {"cell_A": [[7.654, 0.0, 0.0], [0.0, 10.497, 0.0], [0.0, 0.0, 50.4]], "symbols": "O O O O Ba Ba Ti Ti Ba Ba O O O O O O O O Ba Ba Ti Ti Ba Ba O O O O O O O O Ba Ba Ti Ti Ba Ba O O O O O O O O Ba Ba Ti Ti Ba Ba O O O O O O O O Ba Ba Ti Ti Ba Ba O O O O O O O O Ba Ba Ti Ti Ba Ba O O O O Zn Te Zn Te Zn Te Zn Te Zn Te Zn Te Zn Te Zn Te Zn Te Zn Te Zn Te Zn Te Zn Te Zn Te Zn Te Zn Te Zn Te Zn Te Zn Te Zn Te Zn Te Zn Te Zn Te Zn Te Zn Te Zn Te Zn Te", "substrate_atoms": 84, "positions_from_the_learned_potential_A": [[0.94, 0.41, 6.82], [4.83, 2.4, 6.93], [5.27, 5.27, 7.94], [3.7, 9.78, 7.54], [3.8, 7.31, 8.23], [6.05, 0.28, 7.76], [5.72, 3.52, 8.02], [1.97, 10.09, 8.03], [2.19, 2.6, 7.29], [0.02, 6.22, 8.46], [7.55, 3.46, 7.97], [1.31, 8.5, 8.6], [1.93, 0.83, 9.4], [5.3, 2.92, 9.69], [2.4, 5.77, 9.66], [5.89, 7.61, 9.72], [6.22, 10.44, 10.57], [7.56, 5.06, 10.88], [0.02, 2.29, 10.86], [4.98, 5.15, 11.03], [5.53, 8.81, 11.04], [1.67, 5.25, 11.23], [1.2, 8.9, 11.23], [3.81, 1.31, 11.24], [3.76, 8.92, 11.24], [2.44, 3.67, 11.67], [2.03, 6.48, 12.52], [6.31, 8.31, 12.62], [1.34, 0.73, 12.66], [5.62, 2.57, 12.76], [5.21, 5.36, 13.7], [3.91, 0.06, 13.95], [3.83, 7.77, 14.02], [6.45, 0.15, 14.06], [5.97, 3.74, 14.1], [2.14, 0.24, 14.22], [2.62, 3.82, 14.26], [0.0, 6.7, 14.31], [0.08, 3.91, 14.37], [1.38, 9.12, 14.63], [1.79, 1.41, 15.57], [5.17, 3.25, 15.66], [2.49, 6.16, 15.7], [5.86, 8.0, 15.8], [6.27, 0.29, 16.74], [7.57, 5.49, 17.0], [7.65, 2.7, 17.06], [5.03, 5.58, 17.1], [5.51, 9.17, 17.14], [1.69, 5.67, 17.26], [1.21, 9.25, 17.3], [3.82, 1.64, 17.35], [3.74, 9.34, 17.41], [2.44, 4.05, 17.67], [2.03, 6.84, 18.61], [6.31, 8.68, 18.71], [1.34, 1.09, 18.74], [5.62, 2.93, 18.84], [5.29, 5.71, 19.69], [3.85, 0.65, 20.15], [3.86, 8.08, 20.1], [6.42, 0.51, 20.12], [5.96, 4.11, 20.19], [2.07, 0.52, 20.32], [2.63, 4.13, 20.34], [0.01, 7.06, 20.33], [0.05, 4.31, 20.58], [1.43, 9.33, 20.53], [1.42, 1.46, 21.74], [5.19, 3.61, 21.77], [3.06, 6.29, 21.79], [5.85, 8.51, 21.85], [6.14, 0.7, 22.81], [0.55, 6.74, 23.07], [7.41, 2.96, 23.08], [5.58, 6.4, 23.59], [5.26, 9.65, 23.14], [2.13, 5.82, 23.25], [1.0, 9.32, 23.28], [3.65, 2.04, 23.17], [3.5, 9.93, 23.06], [1.99, 4.04, 23.04], [3.27, 6.12, 24.65], [5.85, 8.83, 24.67], [4.8, 9.92, 42.86], [2.55, 8.88, 43.58], [1.37, 9.65, 41.36], [6.5, 8.79, 41.26], [2.63, 6.16, 39.13], [2.66, 8.8, 39.17], [1.36, 9.65, 37.02], [6.49, 8.79, 37.02], [5.19, 9.65, 34.89], [2.66, 8.79, 34.89], [1.36, 9.65, 32.75], [6.49, 8.79, 32.75], [5.19, 9.64, 30.61], [2.68, 8.78, 30.66], [1.34, 9.62, 28.57], [6.48, 8.78, 28.48], [5.16, 9.53, 26.35], [2.56, 9.0, 26.4], [7.35, 2.92, 42.86], [5.1, 1.89, 43.58], [3.93, 2.65, 41.36], [1.4, 1.79, 41.26], [5.18, 9.66, 39.13], [5.21, 1.81, 39.17], [3.91, 2.65, 37.02], [1.39, 1.79, 37.02], [0.09, 2.65, 34.89], [5.22, 1.79, 34.89], [3.91, 2.65, 32.75], [1.39, 1.79, 32.75], [0.07, 2.69, 30.67], [5.22, 1.8, 30.61], [3.96, 2.69, 28.45], [1.45, 1.77, 28.6], [7.43, 2.88, 27.03], [5.24, 1.75, 26.3], [2.25, 6.42, 42.86], [7.65, 5.39, 43.58], [6.48, 6.15, 41.36], [3.95, 5.29, 41.26], [0.08, 2.66, 39.13], [0.1, 5.31, 39.17], [6.47, 6.15, 37.02], [3.94, 5.29, 37.02], [2.64, 6.15, 34.89], [0.11, 5.29, 34.89], [6.47, 6.15, 32.75], [3.94, 5.29, 32.75], [2.64, 6.14, 30.61], [0.1, 5.31, 30.61], [6.44, 6.15, 28.46], [3.91, 5.32, 28.42], [2.56, 6.39, 26.4], [0.05, 5.3, 26.28]], "relaxed_positions_A": [[0.94, 0.41, 6.82], [4.83, 2.4, 6.93], [5.27, 5.27, 7.94], [3.7, 9.78, 7.54], [3.8, 7.31, 8.23], [6.05, 0.28, 7.76], [5.72, 3.52, 8.02], [1.97, 10.09, 8.03], [2.19, 2.6, 7.29], [0.02, 6.22, 8.46], [7.55, 3.46, 7.97], [1.31, 8.5, 8.6], [1.93, 0.83, 9.4], [5.3, 2.92, 9.69], [2.4, 5.77, 9.66], [5.89, 7.61, 9.72], [6.22, 10.44, 10.57], [7.56, 5.06, 10.88], [0.02, 2.29, 10.86], [4.98, 5.15, 11.03], [5.53, 8.81, 11.04], [1.67, 5.25, 11.23], [1.2, 8.9, 11.23], [3.81, 1.31, 11.24], [3.76, 8.92, 11.24], [2.44, 3.67, 11.67], [2.03, 6.48, 12.52], [6.31, 8.31, 12.62], [1.34, 0.73, 12.66], [5.62, 2.57, 12.76], [5.21, 5.36, 13.7], [3.91, 0.06, 13.95], [3.83, 7.77, 14.02], [6.45, 0.15, 14.06], [5.97, 3.74, 14.1], [2.14, 0.24, 14.22], [2.62, 3.82, 14.26], [0.0, 6.7, 14.31], [0.08, 3.91, 14.37], [1.38, 9.12, 14.63], [1.79, 1.41, 15.57], [5.17, 3.25, 15.66], [2.49, 6.16, 15.7], [5.86, 8.0, 15.8], [6.27, 0.29, 16.74], [7.57, 5.49, 17.0], [7.65, 2.7, 17.06], [5.03, 5.58, 17.1], [5.51, 9.17, 17.14], [1.69, 5.67, 17.26], [1.21, 9.25, 17.3], [3.82, 1.64, 17.35], [3.74, 9.34, 17.41], [2.44, 4.05, 17.67], [2.03, 6.84, 18.61], [6.31, 8.68, 18.71], [1.34, 1.09, 18.74], [5.62, 2.93, 18.84], [5.28, 5.72, 19.69], [3.84, 0.67, 20.16], [3.87, 8.1, 20.11], [6.41, 0.51, 20.13], [5.96, 4.12, 20.18], [2.06, 0.52, 20.31], [2.64, 4.16, 20.34], [0.01, 7.06, 20.32], [0.05, 4.3, 20.55], [1.44, 9.32, 20.51], [1.4, 1.43, 21.75], [5.2, 3.62, 21.78], [3.08, 6.31, 21.81], [5.87, 8.51, 21.85], [6.14, 0.69, 22.8], [0.54, 6.72, 23.06], [7.42, 2.96, 23.07], [5.55, 6.38, 23.55], [5.27, 9.63, 23.14], [2.13, 5.82, 23.25], [0.97, 9.31, 23.26], [3.65, 2.03, 23.12], [3.5, 9.89, 23.03], [2.0, 4.03, 23.0], [3.27, 6.11, 24.65], [5.87, 8.82, 24.68], [4.8, 9.92, 42.87], [2.55, 8.89, 43.6], [1.38, 9.65, 41.37], [6.5, 8.8, 41.28], [2.63, 6.17, 39.14], [2.66, 8.81, 39.18], [1.36, 9.66, 37.04], [6.49, 8.8, 37.04], [5.19, 9.66, 34.9], [2.67, 8.8, 34.9], [1.36, 9.66, 32.77], [6.49, 8.8, 32.77], [5.19, 9.65, 30.62], [2.67, 8.78, 30.67], [1.35, 9.61, 28.57], [6.49, 8.78, 28.49], [5.16, 9.52, 26.34], [2.56, 9.0, 26.39], [7.36, 2.93, 42.87], [5.1, 1.89, 43.6], [3.93, 2.66, 41.37], [1.4, 1.8, 41.28], [5.18, 9.67, 39.14], [5.21, 1.81, 39.18], [3.92, 2.66, 37.04], [1.39, 1.8, 37.04], [0.09, 2.66, 34.9], [5.22, 1.8, 34.9], [3.92, 2.66, 32.77], [1.39, 1.8, 32.77], [0.08, 2.69, 30.68], [5.22, 1.8, 30.62], [3.98, 2.69, 28.44], [1.46, 1.77, 28.61], [7.44, 2.89, 27.05], [5.25, 1.77, 26.29], [2.25, 6.43, 42.87], [7.65, 5.39, 43.6], [6.48, 6.15, 41.37], [3.95, 5.3, 41.28], [0.08, 2.67, 39.14], [0.11, 5.31, 39.18], [6.47, 6.16, 37.04], [3.94, 5.3, 37.04], [2.64, 6.16, 34.9], [0.11, 5.3, 34.9], [6.47, 6.16, 32.77], [3.94, 5.3, 32.77], [2.65, 6.14, 30.61], [0.1, 5.31, 30.62], [6.45, 6.15, 28.47], [3.91, 5.32, 28.43], [2.56, 6.38, 26.4], [0.05, 5.3, 26.28]], "largest_force_eV_per_A": 0.028}, "notes_on_the_results": {"warnings": ["Ba₂TiO₄'s bare levels, and so the dipole, are those of its partly filled plane, and may be far from a real surface's. So may the line-up, where the crystals hardly bond.", "The joined cell has rearranged, moving an atom of O in Ba₂TiO₄ by 1.7 Å, and another search could end elsewhere.", "Alone, the slab of Ba₂TiO₄ has rearranged, moving an atom of Ba by 1.3 Å. Its bare levels are that slab's, and the work is measured against it."]}, "run_times": ["structure search with the learned potential PET-MAD and D3 (138 atoms): 378 s on 16 vCPUs (AMD EPYC).", "r²SCAN+rVV10 potentials and edges of a bulk crystal in our DFT code, 2 runs (2 to 28 atoms): 4 to 15 s each on 16 vCPUs (AMD EPYC).", "HSE06 band edges of a bulk crystal in our DFT code (28 atoms): 9 s on 60 vCPUs (AMD EPYC).", "HSE06 band edges of a bulk crystal in our DFT code (2 atoms): 26 s on 16 vCPUs (Intel Xeon).", "r²SCAN+rVV10 relaxation of a slab in our DFT code, 3 runs (54 to 138 atoms): 64 to 707 s each on 16 vCPUs (AMD EPYC, Intel Xeon).", "r²SCAN+rVV10 single point of a slab in our DFT code, 3 runs (54 to 138 atoms): 58 to 382 s each on 16 vCPUs (AMD EPYC, Intel Xeon)."]}